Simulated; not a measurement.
{"series": "Adsorption of ZnEt2 on layered materials", "what_changes": "the material", "about": "These values are gathered from the members' own records, and the series may have further members that aren't given here. A pair of members is compared in the methods that have both. The methods disagree on it if two put it in opposite orders, each by more than any stated margin, and it's otherwise too close to tell if one is within that margin. Signs are counted likewise. A percentage is null where the mean size is within the margin. Agreement between methods doesn't show that they're right.", "quantities": [{"quantity": "adsorption energy, in eV", "methods_and_checks": ["Plane-wave PAW DFT, with one adsorbate in a periodic slab's cell. A learned potential proposed the poses, r²SCAN+rVV10 relaxed the best, and the other functionals took its lowest structure, which they relaxed again on metals and left as it was elsewhere, so another form may be lower in them. Each value is for the lowest structure found in which the adsorbate stays whole, counted from the clean slab and the free adsorbate, and is negative for binding. A member that reacted in every start, or in effect in its lowest structure, is missing. Reactions weren't searched for and no barrier was calculated, so a member with no remark on a lower product may be only metastable too. Members can also differ in their cell, as each one's coverage shows, and unlike surfaces in their slab's thickness and in how fully they're ended."], "members": [{"member": "a free sheet of graphene", "note": "0.8 per nm²; no bond to the surface; its class is unchecked against measurements", "r²SCAN+rVV10": -0.5, "rev-vdW-DF2": -0.47, "RPBE-D3": -0.52}, {"member": "graphite(0001)", "note": "0.8 per nm²; no bond to the surface; its class is unchecked against measurements", "r²SCAN+rVV10": -0.56, "rev-vdW-DF2": -0.51, "RPBE-D3": -0.56}, {"member": "a free monolayer of h-BN", "note": "0.7 per nm²; no bond to the surface; its class is unchecked against measurements", "r²SCAN+rVV10": -0.48, "rev-vdW-DF2": -0.44, "RPBE-D3": -0.5, "HSE06-D3": -0.52, "ωB97M-V": -0.55}, {"member": "a free monolayer of MoS₂", "note": "0.7 per nm²; no bond to the surface; its class is unchecked against measurements", "r²SCAN+rVV10": -0.51, "rev-vdW-DF2": -0.47, "RPBE-D3": -0.61, "HSE06-D3": -0.74, "ωB97M-V": -0.6}, {"member": "a free monolayer of MoSe₂", "note": "0.7 per nm²; no bond to the surface; its class is unchecked against measurements", "r²SCAN+rVV10": -0.51, "rev-vdW-DF2": -0.45, "RPBE-D3": -0.63, "HSE06-D3": -0.76, "ωB97M-V": -0.59}, {"member": "a free monolayer of WS₂", "note": "0.7 per nm²; no bond to the surface; its class is unchecked against measurements", "r²SCAN+rVV10": -0.5, "rev-vdW-DF2": -0.47, "RPBE-D3": -0.63, "HSE06-D3": -0.77, "ωB97M-V": -0.6}, {"member": "a free monolayer of WSe₂", "note": "0.7 per nm²; no bond to the surface; its class is unchecked against measurements", "r²SCAN+rVV10": -0.51, "rev-vdW-DF2": -0.45, "RPBE-D3": -0.65, "HSE06-D3": -0.79, "ωB97M-V": -0.6}], "agreement": {"margin": 0.05, "all methods": {"on_each_member's_sign": {"agree": 7, "disagree": 0}, "on_each_pair's_order": {"agree": 1, "disagree": 3, "too_close_to_tell": 17}}, "rev-vdW-DF2 against r²SCAN+rVV10": {"on_each_member's_sign": {"agree": 7, "disagree": 0}, "on_each_pair's_order": {"agree": 1, "disagree": 0, "too_close_to_tell": 20}, "mean_difference": 0.0443, "mean_absolute_difference_as_percent_of_the_mean_size": 8.7, "mean_absolute_difference_in_changes_between_members_as_percent_of_their_mean_size": null}, "RPBE-D3 against r²SCAN+rVV10": {"on_each_member's_sign": {"agree": 7, "disagree": 0}, "on_each_pair's_order": {"agree": 1, "disagree": 1, "too_close_to_tell": 19}, "mean_difference": -0.0757, "mean_absolute_difference_as_percent_of_the_mean_size": 14.8, "mean_absolute_difference_in_changes_between_members_as_percent_of_their_mean_size": null}, "HSE06-D3 against r²SCAN+rVV10": {"on_each_member's_sign": {"agree": 5, "disagree": 0}, "on_each_pair's_order": {"agree": 0, "disagree": 0, "too_close_to_tell": 10}, "mean_difference": -0.214, "mean_absolute_difference_as_percent_of_the_mean_size": 42.6, "mean_absolute_difference_in_changes_between_members_as_percent_of_their_mean_size": null}, "ωB97M-V against r²SCAN+rVV10": {"on_each_member's_sign": {"agree": 5, "disagree": 0}, "on_each_pair's_order": {"agree": 0, "disagree": 0, "too_close_to_tell": 10}, "mean_difference": -0.086, "mean_absolute_difference_as_percent_of_the_mean_size": 17.1, "mean_absolute_difference_in_changes_between_members_as_percent_of_their_mean_size": null}}}]}